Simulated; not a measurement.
{"property": "segregation of a dopant, solute or vacancy to a planar fault", "host": "Si", "host_structure": "hexagonal-diamond", "fault": "I3 (T2) stacking fault on (0 0 0 1)", "guest": "interstitial Na, at a charge of +1", "series": ["Interstitials at the I3 (T2) stacking fault on (0 0 0 1) in hexagonal-diamond Si"], "definition": "A segregation energy is that of the cell with the guest at a site, less that with it at the reference, 12.6 Å from the fault's middle. A negative one means that the fault binds the guest. The cell has a uniform background of opposite charge, and no free carriers. The record is for this charge alone, which needn't be the stable one.", "method": "r²SCAN in VASP 6.6.1, with plane waves and PAW, in a fixed periodic cell of 240 sites, in which the faults lie 32 Å apart and the guest 13.3 Å from its images. The learned potential PET-MAD, which knows no charge, relaxed 18 starts, in the empty spheres and bonds near the fault and far from it. r²SCAN relaxed every atom from 13 starts, among them the potential's lowest forms, shaken and without symmetry. It took the PAW files Si and Na_pv, and our own optimiser moved the atoms. Any Bader charges are critic2's, on VASP's grid, and any moments are within the PAW spheres. The plane waves had a cutoff of 350 eV, with Gaussian smearing of 0.01 eV, and energies are taken to zero width. The k-mesh was 2×2×1, shifted off Γ. Each final structure was run with and without spin, unless it had closed shells and a gap of over 0.4 eV, and the lower state kept. HSE06 and PBEsol repeated the main sites as single points on r²SCAN's structures, at 350 and 350 eV. The structures were scaled by 0.999 for PBEsol, which brings the pure host to that functional's own volume. HSE06 began from r²SCAN's spin, at the one k-point (¼, ¼, ¼) and with a coarser grid for the orbitals, and its energies add r²SCAN's change from those to its own mesh and grid. There is no spin–orbit coupling, and no vibration or temperature. Neighbours are listed out to 2.87 Å, or to 1.22 times the nearest one's distance if that is more. The clean fault's and the perfect crystal's values are from smaller cells, with their own meshes and cutoffs. VASP's warning BRMIX is harmless where it comes from starting a charged cell with neutral atoms' densities.", "known_errors": "No segregation energy has been checked against a measurement. Wider or longer cells moved ten guests' energies by 0.003 eV (3%) on average, and at most by 0.019. A search with about three times the starts, and harder shakes, changed one of 32 cases drawn at random by over 0.01 eV: an interstitial H, by 0.08. None of those guests had a lone pair. Any checks and tests that are quoted were made in another program, our DFT code, on like cells. On 33 cases in semiconductors, the two programs' segregation energies differed on average by 0.005 eV (2%) in r²SCAN and 0.004 (2%) in HSE06, and at most by 0.04 of 1.5 eV.", "segregation_energy_on_the_lowest_site_found_in_or_beside_the_fault_eV": {"r2SCAN": 0.01, "HSE06": 0.008, "PBEsol": 0.009}, "agreement": "Every method is within 0.01 of zero.", "sites": [{"height_ang": -0.01, "segregation_energy_eV": {"r2SCAN": 0.01, "HSE06": 0.008, "PBEsol": 0.009}, "r2SCAN": {"neighbours_ang": "3 Si at 2.617, 3 Si at 2.624, 3 Si at 2.977, 3 Si at 2.991", "bader_charge_e": 0.8, "gap_on_a_mesh_that_misses_the_band_edges_eV": 0.73}}, {"height_ang": 2.77, "segregation_energy_eV": {"r2SCAN": 0.715}, "r2SCAN": {"neighbours_ang": "3 Si at 2.497, 1 Si at 2.505, 3 Si at 2.765, 3 Si at 2.773", "bader_charge_e": 0.8, "gap_on_a_mesh_that_misses_the_band_edges_eV": 0.75}}, {"height_ang": 3.55, "segregation_energy_eV": {"r2SCAN": 0.715}, "r2SCAN": {"neighbours_ang": "3 Si at 2.497, 1 Si at 2.507, 3 Si at 2.766, 3 Si at 2.772", "bader_charge_e": 0.8, "gap_on_a_mesh_that_misses_the_band_edges_eV": 0.75}}, {"height_ang": 12.64, "role": "the reference", "stands_at_eV": 0.0, "r2SCAN": {"neighbours_ang": "3 Si at 2.618, 3 Si at 2.624, 3 Si at 2.980, 3 Si at 2.990", "bader_charge_e": 0.8, "gap_on_a_mesh_that_misses_the_band_edges_eV": 0.85}}, {"height_ang": 15.8, "segregation_energy_eV": {"r2SCAN": 0.0}, "r2SCAN": {"neighbours_ang": "3 Si at 2.617, 3 Si at 2.625, 3 Si at 2.978, 3 Si at 2.992", "bader_charge_e": 0.8, "gap_on_a_mesh_that_misses_the_band_edges_eV": 0.88}}], "clean_fault_r2SCAN": {"energy_mJ_per_m2": -84.4, "expansion_along_the_normal_ang": -0.052, "volume_for_each_site_ang3": 20.08}, "perfect_crystal_r2SCAN": {"space_group": "P6_3/mmc (194)", "unstrained_cell_to_which_the_indices_refer": {"a_ang": 3.829, "b_ang": 3.829, "c_ang": 6.337, "alpha": 90.0, "beta": 90.0, "gamma": 120.0}, "bulk_modulus_at_fixed_shape_and_sites_GPa": 97, "unstrained_gap_on_its_own_denser_mesh_eV": 0.62}, "structures_r2SCAN": {"about": "The atoms are those nearest the guest, in Å from it, with z along the fault's normal.", "cell_ang": [[11.487, -6.632, 0.0], [0.0, 13.264, 0.0], [0.0, 0.0, 31.632]], "at_a_height_of_-0.01_ang": ["Na 0.000 0.000 0.000", "Si -2.008 -1.159 -1.212", "Si 0.000 2.320 -1.212", "Si 2.008 -1.159 -1.212", "Si -2.007 -1.158 1.233", "Si 2.007 -1.158 1.233", "Si 0.000 2.317 1.233", "Si -1.927 1.114 -1.977", "Si 0.000 -2.225 -1.977", "Si 1.927 1.113 -1.977", "Si 0.000 -2.223 2.000", "Si -1.926 1.113 1.999", "Si 1.926 1.112 2.000"], "at_the_reference": ["Na 0.000 0.000 0.000", "Si 2.009 1.161 -1.213", "Si 0.000 -2.321 -1.212", "Si -2.010 1.161 -1.212", "Si 2.008 1.160 1.227", "Si 0.000 -2.319 1.228", "Si -2.009 1.160 1.227", "Si -1.928 -1.112 -1.982", "Si 1.927 -1.113 -1.982", "Si 0.000 2.226 -1.982", "Si -1.926 -1.112 1.998", "Si 0.000 2.225 1.997", "Si 1.926 -1.112 1.998"]}, "run_times": ["r²SCAN relaxation of the perfect crystal, in VASP (4 atoms): 144 s on 16 vCPUs (AMD EPYC).", "r²SCAN relaxation of a fault, with single points of it and of the perfect crystal, in VASP (20 atoms): 182 s on 32 vCPUs (AMD EPYC).", "a search of a guest's sites and forms on the learned potential PET-MAD (240 atoms): 162 s on 16 vCPUs (AMD EPYC).", "r²SCAN runs of the wide cell without a guest, in VASP, 2 runs (240 atoms): 526 to 2,358 s each on 32 vCPUs (AMD EPYC).", "r²SCAN relaxation and single point of a guest at one site, in VASP, 13 runs (241 atoms): 1,652 to 5,929 s each on 32 vCPUs (AMD EPYC, Intel Xeon).", "HSE06 single points on r²SCAN's structures, in VASP, 2 runs (241 atoms): 1,844 to 2,848 s each on 32 vCPUs (AMD EPYC, Intel Xeon).", "PBEsol search for the perfect crystal's volume, in VASP (4 atoms): 27 s on 16 vCPUs (AMD EPYC).", "PBEsol single points on r²SCAN's structures, in VASP, 2 runs (241 atoms): 380 to 432 s each on 32 vCPUs (AMD EPYC)."]}